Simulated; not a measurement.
{"property": "segregation of a dopant, solute or vacancy to a planar fault", "host": "AlAs", "host_structure": "zinc-blende", "fault": "intrinsic stacking fault on (1 1 1)", "guest": "P on a site of As, neutral", "series": ["Guests on sites of As at the intrinsic stacking fault on (1 1 1) in zinc-blende AlAs"], "definition": "A segregation energy is that of the cell with the guest at a site, less that with it at the reference, 12.7 Å from the fault's middle. A negative one means that the fault binds the guest. The record is for this charge alone, which needn't be the stable one.", "method": "r²SCAN, with plane waves and PAW, in a fixed periodic cell of 192 sites, in which the faults lie 26 Å apart and the guest 13.9 Å from its images. The learned potential PET-MAD, which knows no charge, relaxed 20 starts, with the guest or its neighbours pushed off each site. r²SCAN relaxed every atom, from each ideal site, shaken and without symmetry. The plane waves faded out smoothly about a cutoff of 390 eV, with Gaussian smearing of 0.01 eV, and energies are taken to zero width. The k-mesh was 2×2×1, shifted off Γ. The DFT code's search for lower electronic states ran on each final structure, and included magnetic ones. HSE06 and PBEsol repeated the main sites as single points on r²SCAN's structures, at 300 and 300 eV. The structures were scaled by 0.999 for PBEsol, which brings the pure host to that functional's own volume. There is no spin–orbit coupling, and no vibration or temperature. Neighbours are listed out to 3.00 Å, or to 1.22 times the nearest one's distance if that is more.", "known_errors": "No segregation energy has been checked against a measurement. Wider or longer cells moved ten guests' energies by 0.003 eV (3%) on average, and at most by 0.019. A search with about three times the starts, and harder shakes, changed one of 32 cases drawn at random by over 0.01 eV: an interstitial H, by 0.08. None of those guests had a lone pair.", "segregation_energy_on_the_site_nearest_the_fault's_middle_eV": {"r2SCAN": 0.005, "HSE06": 0.004, "PBEsol": 0.004}, "agreement": "Every method is within 0.01 of zero.", "lowest_site_near_the_fault": {"height_ang": -3.7, "segregation_energy_eV": {"r2SCAN": 0.001, "HSE06": 0.001, "PBEsol": 0.001}}, "sites": [{"height_ang": -0.41, "segregation_energy_eV": {"r2SCAN": 0.005, "HSE06": 0.004, "PBEsol": 0.004}, "r2SCAN": {"without_the_guest": {"stacking": "hexagonal", "neighbours_ang": "3 Al at 2.461, 1 Al at 2.467", "bader_charge_e": -2.11}, "neighbours_ang": "3 Al at 2.398, 1 Al at 2.404", "move_off_the_site_ang": 0.0, "bader_charge_e": -2.21, "gap_on_a_mesh_that_misses_the_band_edges_eV": 2.11}}, {"height_ang": 2.88, "segregation_energy_eV": {"r2SCAN": 0.004, "HSE06": 0.003, "PBEsol": 0.003}, "r2SCAN": {"without_the_guest": {"stacking": "hexagonal", "neighbours_ang": "3 Al at 2.459, 1 Al at 2.467", "bader_charge_e": -2.11}, "neighbours_ang": "3 Al at 2.397, 1 Al at 2.404", "move_off_the_site_ang": 0.0, "bader_charge_e": -2.2, "gap_on_a_mesh_that_misses_the_band_edges_eV": 2.11}}, {"height_ang": -3.7, "segregation_energy_eV": {"r2SCAN": 0.001, "HSE06": 0.001, "PBEsol": 0.001}, "r2SCAN": {"without_the_guest": {"stacking": "cubic", "neighbours_ang": "4 Al at 2.461", "bader_charge_e": -2.11}, "neighbours_ang": "4 Al at 2.398", "move_off_the_site_ang": 0.0, "bader_charge_e": -2.21, "gap_on_a_mesh_that_misses_the_band_edges_eV": 2.1}}, {"height_ang": -10.26, "segregation_energy_eV": {"r2SCAN": 0.0}, "r2SCAN": {"without_the_guest": {"stacking": "cubic", "neighbours_ang": "4 Al at 2.459", "bader_charge_e": -2.11}, "neighbours_ang": "4 Al at 2.397", "move_off_the_site_ang": 0.0, "bader_charge_e": -2.2, "gap_on_a_mesh_that_misses_the_band_edges_eV": 2.09}}, {"height_ang": 12.71, "role": "the reference", "stands_at_eV": 0.0, "r2SCAN": {"without_the_guest": {"stacking": "cubic", "neighbours_ang": "4 Al at 2.459", "bader_charge_e": -2.11}, "neighbours_ang": "4 Al at 2.397", "move_off_the_site_ang": 0.0, "bader_charge_e": -2.2, "gap_on_a_mesh_that_misses_the_band_edges_eV": 2.09}}], "change_in_the_fault's_energy_for_each_percent_of_those_sites_mJ_per_m2": {"about": "It's an estimate for dilute guests spread at random, with no segregation. One part sums the energies on the 3 atomic planes of As nearest the fault, and is uncertain by about 0.2, from the reference alone. The other is from the fault's own stress, as each per cent changes the lattice by −0.037%, taken as alike along all axes.", "r2SCAN": -0.1, "its_parts": {"from_the_sites": 0.1, "from_the_lattice": -0.2}}, "relaxation_volume_at_the_reference_from_the_cell's_pressure_r2SCAN_ang3": -5.0, "clean_fault_r2SCAN": {"energy_mJ_per_m2": 27.0, "expansion_along_the_normal_ang": 0.024, "volume_for_each_site_ang3": 22.91}, "perfect_crystal_r2SCAN": {"space_group": "F-43m (216)", "unstrained_cell_to_which_the_indices_refer": {"a_ang": 5.679, "b_ang": 5.679, "c_ang": 5.679, "alpha": 90.0, "beta": 90.0, "gamma": 90.0}, "bulk_modulus_at_fixed_shape_and_sites_GPa": 76, "unstrained_gap_eV": 1.81}, "structures_r2SCAN": {"about": "The atoms are those nearest the guest, in Å from it, with z along the fault's normal.", "cell_ang": [[12.047, -6.955, 0.0], [0.0, 13.91, 0.0], [0.0, 0.0, 26.253]], "at_a_height_of_-0.41_ang": ["P 0.000 0.000 0.000", "Al 1.957 1.130 0.801", "Al 0.000 -2.260 0.801", "Al -1.958 1.130 0.801", "Al 0.000 0.000 -2.404", "As 1.998 3.462 -0.002", "As 3.998 -0.001 -0.002", "As -2.000 -3.462 -0.002", "As 2.000 -3.462 -0.002", "As -3.998 -0.001 -0.002", "As -1.998 3.463 -0.002", "As 1.999 1.154 3.274", "As 0.000 -2.308 3.273", "As -1.999 1.154 3.273", "As 1.998 1.153 -3.278", "As 0.000 -2.307 -3.278", "As -1.998 1.153 -3.278", "Al 0.000 0.000 4.115"], "at_the_reference": ["P 0.000 0.000 0.000", "Al -1.958 -1.130 0.797", "Al 0.000 0.000 -2.397", "Al 0.000 2.261 0.797", "Al 1.958 -1.130 0.797", "As 1.999 -1.154 3.261", "As -1.999 -1.154 3.262", "As 1.998 1.153 -3.263", "As 0.000 2.308 3.261", "As 0.000 -2.307 -3.263", "As -1.998 1.153 -3.263", "As 1.999 3.463 0.000", "As 3.998 0.000 0.000", "As -1.999 -3.463 0.000", "As 1.999 -3.463 0.000", "As -3.998 0.000 0.000", "As -1.999 3.463 0.000"]}, "run_times": ["r²SCAN relaxation of the perfect crystal, in the DFT code (2 atoms): 7 s on 8 vCPUs (AMD EPYC).", "r²SCAN relaxation of a fault, with single points of it and of the perfect crystal, in the DFT code (16 atoms): 43 s on 16 vCPUs (AMD EPYC).", "a search of a guest's sites and forms on the learned potential PET-MAD (192 atoms): 94 s on 16 vCPUs (AMD EPYC).", "r²SCAN runs of the wide cell without a guest, in the DFT code, 2 runs (192 atoms): 46 to 117 s each on 16 vCPUs (AMD EPYC, AMD EPYC 9755).", "r²SCAN relaxation and single point of a guest at one site, in the DFT code, 5 runs (192 atoms): 338 to 1,078 s each on 16 vCPUs (AMD EPYC, Intel Xeon).", "HSE06 single points on r²SCAN's structures, in the DFT code (192 atoms): 3,488 s on 32 vCPUs (AMD EPYC 9755).", "PBEsol search for the perfect crystal's volume, in the DFT code (2 atoms): 4 s on 8 vCPUs (AMD EPYC).", "PBEsol single points on r²SCAN's structures, in the DFT code, 4 runs (192 atoms): 150 to 226 s each on 16 vCPUs (AMD EPYC 9755, Intel Xeon 6975P-C, Intel Xeon Platinum 8488C)."]}